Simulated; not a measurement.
{"material": "P6₃/mmc Ru₂B₃(10-10) on I-42d CdGeAs₂(101)", "family": "metals on semiconductors and insulators", "design": {"substrate": "CdGeAs2", "film": "Ru2B3", "fit": 1}, "method": "One abrupt interface between two stoichiometric slabs in vacuum, at 0 K, with the film strained to the substrate. Indices are on the axes of each space group's standard setting. Each crystal was relaxed beforehand in r²SCAN+rVV10 in VASP. The learned potential PET-MAD ranked its faces and endings, and with D3 chose the arrangement, and but for magnetic metals and some other magnets set the film's thinning and inner displacements and each slab's far face, which DFT holds as they are. r²SCAN+rVV10 in our DFT code (PAW, 480 eV, dipole correction) relaxed up to 6 Å on each side of the interface, and the same atoms of each slab alone, for up to three pairs of endings. The values are those of the pair with the highest work of separation less the cost of its two cuts, which is the potential's less what the bare slabs gain in DFT. Band edges are those of the unstrained bulk crystals in HSE06, plus any spin–orbit shift from r²SCAN in VASP, lined up by the atoms' potentials in each slab's middle, and followed to the interface along any field there.", "check_against_measurements": {"summary": "The barriers were compared with published measurements on 249 pairs, whatever face was measured and with a pair's two barriers related by its measured gap, and were 0.45 eV off for electrons and 0.53 for holes (root mean square), with the largest misses on wide gaps. Their differences between two substrates under one metal beat predicting none, though for electrons only narrowly without the gaps of over 5 eV, but those between two metals on one substrate didn't: they were 0.44 eV off against 0.38, though 70% of those measured at 0.2 eV or more had the right sign. The works were compared with those of 62 pairs, mostly from liquid drops on ceramics or glass and then raised by 28% (the median by which the solid metals' calculated surface energies exceed their liquids' measured surface tensions), and were 0.76 J/m² too high on average, most of all on nitrides, SiC and diamond, and their differences were worse than predicting none (1.04 against 0.54 J/m²). The dipole is unchecked. Where two metals' barriers were calculated to differ by 0.65 eV or more, the measured difference was typically a third of that, so a ranking of metals is the calculation's, and may not hold in real contacts. The 25 electron barriers that were calculated at 0.6 eV or less, with 1.5 eV or more for holes, were 0.5 eV too low on average. About a fifth of the library was added after this comparison: most of its magnets, ordered alloys and semimetals, every crystal of over 24 atoms, and those with Pr, Nd or a noble gas. Eleven electron barriers with those metals, seven of them Cr's, were then 0.77 eV off, or 0.43 without Cr on BN, which was 2.2 eV too low. Three more were stopped unfinished.", "properties": {"electron barrier": {"bar": "missed, with an error in a change of substrate of 0.63 eV, against a bar of 0.40 and 1.31 for predicting no change", "least_change_taken_as_resolved": "0.65 eV"}, "hole barrier": {"bar": "missed, with an error in a change of substrate of 0.80 eV, against a bar of 0.40 and 1.71 for predicting no change", "least_change_taken_as_resolved": "0.8 eV"}}, "failed": {"a barrier's change between two metals on one substrate": "an error of 0.44 eV, against a bar of 0.40 and 0.38 for predicting no change", "work of separation": "an error in a change of 1.04 J/m², against a bar of 0.45 and 0.54 for predicting no change"}}, "known_limit": "Against measurements of liquid metals on crystals with a gap, this method's works of separation did worse than predicting no change. They are those of ideal, clean faces, and can be many times the measured ones, above all on diamond, SiC and nitrides. Our DFT code often warns that a k-mesh, which is shifted off Γ, lacks the crystal's symmetry. For 107 bulk crystals with that warning, the HSE06 gaps were within 0.1 eV of VASP's. Its effect on the slabs is untested.", "warnings": ["Nothing tests how far the two crystals would react in time, or whether this interface could be grown. Other faces, endings or oxygen contents can give very different values."], "caution": "Some of these results are doubtful; see the notes after them.", "substrate": {"formula": "CdGeAs2", "space_group": "I-42d", "lattice_lengths_A": [5.96, 5.96, 11.266], "face": "(101)", "cells_in_the_ending": 2, "outer_planes_before_relaxing": "Cd, As at 0.7 Å, Cd at 1.3 Å, As₂ at 2.1 Å", "on_the_relaxed_bare_face": "each element's outermost atom lies at a depth of 0.0 Å for As, 0.5 Å for Cd and 2.1 Å for Ge", "hse06_gap_eV": 0.45, "r2scan_rvv10_gap_without_spin_orbit_coupling_eV": 0.15, "spin_orbit_coupling_included": true, "bare_ionisation_energy_eV": 4.88, "bare_electron_affinity_eV": 4.42}, "film": {"formula": "Ru2B3", "space_group": "P6_3/mmc", "lattice_lengths_A": [2.907, 2.907, 12.76], "face": "(10-10)", "cells_in_the_ending": 1, "outer_planes_before_relaxing": "Ru₂B₃, Ru₂B₃ at 0.8 Å, Ru₂B₃ at 2.5 Å", "on_the_relaxed_bare_face": "each element's outermost atom lies at a depth of 0.0 Å for B and 0.0 Å for Ru", "note": "The lattice lengths are the unstrained crystal's, and the bare levels the strained film's.", "bare_work_function_eV": 5.12}, "fit": "2 cells of Ru₂B₃(10-10) on 2 of CdGeAs₂(101), with [1-210] along [010], in 76.0 Å² and 180 atoms; the film is strained by +2.5% and −0.1% in the plane and −0.8% along its normal", "values": {"electron_barrier_eV": 0.3, "hole_barrier_eV": 0.16, "work_of_separation_J_per_m2": 1.69, "shortest_distance_across_A": 2.04, "interface_dipole_eV": 0.4}, "standard_errors": {}, "definitions": {"electron_barrier_eV": "The substrate's conduction edge less the Fermi level.", "hole_barrier_eV": "The Fermi level less the substrate's valence edge.", "work_of_separation_J_per_m2": "The energy to part the interface into two relaxed slabs, with the film still strained.", "shortest_distance_across_A": "The shortest distance between an atom of the substrate and one of the film.", "interface_dipole_eV": "How far joining raises the film's levels against the substrate's, from where a common vacuum level puts them."}, "search": ["the learned potential PET-MAD, with D3's dispersion, relaxed 32 placings, and has a work of separation of 1.84 J/m² for this one", "CdGeAs₂(101) is made neutral by a partly filled outer plane, and ends, before relaxing and in 2 cells of its face, in Cd, As at 0.7 Å, Cd at 1.3 Å, As₂ at 2.1 Å", "Ru₂B₃ ends, before relaxing and in one cell of its face, in Ru₂B₃, Ru₂B₃ at 0.8 Å, Ru₂B₃ at 2.5 Å"], "other_endings": [], "bonding": "shortest distance across 2.04 Å (B–As, the film's atom first); contacts within 1.17 times their covalent radii and 0.7 Å of both atoms' shortest: B–As 3.9 per nm² at 2.04–2.10 Å, Ru–Ge 2.6 per nm² at 2.43–3.05 Å, Ru–As 7.9 per nm² at 2.48–2.68 Å, B–Cd 3.9 per nm² at 2.56–2.66 Å, Ru–Cd 2.6 per nm² at 2.69–2.95 Å", "structure": {"cell_A": [[5.96, 0.0, 0.0], [0.0, 12.745, 0.0], [0.0, 0.0, 51.2]], "symbols": "Cd As Cd As As Ge Ge As As Ge Ge As As Cd Cd As As Cd Cd As As Ge Ge As As Ge Ge As As Cd Cd As As Cd Cd As As Ge Ge As As Ge Ge As As Cd Cd As As Cd Cd As As Ge Ge As As Ge Ge As As Cd Cd As As Cd Cd As As Ge Ge As As Ge Ge As As Cd As Cd Ru Ru B B B Ru Ru B B B Ru Ru B B B Ru Ru B B B Ru Ru B B B Ru Ru B B B Ru Ru B B B Ru Ru B B B Ru Ru B B B Ru Ru B B B Ru Ru B B B Ru Ru B B B Ru Ru B B B Ru Ru B B B Ru Ru B B B Ru Ru B B B Ru Ru B B B Ru Ru B B B Ru Ru B B B Ru Ru B B B", "substrate_atoms": 80, "positions_from_the_learned_potential_A": [[2.91, 5.74, 7.08], [0.98, 7.26, 6.6], [2.51, 9.0, 7.87], [1.27, 11.3, 8.12], [4.72, 4.45, 8.28], [2.65, 0.14, 9.27], [0.04, 6.52, 8.72], [4.61, 8.47, 9.39], [1.61, 2.26, 9.09], [5.91, 10.43, 10.0], [3.03, 4.04, 10.04], [4.54, 12.38, 10.62], [1.52, 5.92, 10.59], [0.11, 1.72, 11.26], [2.96, 7.97, 11.38], [1.3, 9.92, 12.0], [4.32, 3.53, 12.04], [2.98, 11.85, 12.67], [5.96, 5.48, 12.67], [1.49, 1.13, 13.48], [4.47, 7.5, 13.48], [2.98, 2.99, 13.99], [5.96, 9.36, 13.99], [4.64, 11.3, 14.65], [1.66, 4.93, 14.65], [5.96, 0.5, 15.3], [2.98, 6.87, 15.3], [4.47, 2.36, 15.81], [1.49, 8.73, 15.81], [5.96, 4.38, 16.62], [2.98, 10.76, 16.62], [1.32, 12.7, 17.28], [4.3, 6.33, 17.28], [2.98, 1.89, 17.94], [5.96, 8.27, 17.94], [1.49, 3.92, 18.75], [4.47, 10.29, 18.75], [2.98, 5.78, 19.26], [5.96, 12.15, 19.26], [4.64, 1.35, 19.91], [1.66, 7.72, 19.91], [5.96, 3.29, 20.57], [2.98, 9.66, 20.57], [4.47, 5.15, 21.08], [1.49, 11.52, 21.08], [5.96, 7.17, 21.89], [2.98, 0.8, 21.89], [1.32, 2.74, 22.55], [4.3, 9.11, 22.55], [2.98, 4.68, 23.21], [5.96, 11.05, 23.21], [1.49, 6.7, 24.02], [4.47, 0.33, 24.02], [2.98, 8.56, 24.52], [5.96, 2.19, 24.52], [4.64, 4.13, 25.18], [1.66, 10.51, 25.18], [5.96, 6.07, 25.84], [2.98, 12.45, 25.84], [4.47, 7.94, 26.35], [1.49, 1.56, 26.35], [5.96, 9.96, 27.16], [2.98, 3.59, 27.16], [1.21, 5.55, 27.87], [4.28, 11.85, 27.87], [3.14, 7.28, 28.58], [5.84, 1.1, 28.38], [1.64, 9.41, 29.37], [4.5, 3.24, 29.18], [2.96, 11.38, 29.93], [5.21, 5.56, 29.36], [4.71, 8.15, 31.85], [1.78, 0.79, 30.17], [1.34, 8.66, 31.71], [2.52, 3.12, 30.59], [4.61, 11.0, 31.8], [2.7, 6.54, 31.73], [0.45, 0.29, 32.2], [4.12, 2.96, 32.56], [0.11, 5.31, 31.79], [5.77, 0.23, 44.59], [5.77, 3.1, 44.59], [5.78, 8.04, 44.58], [5.77, 5.2, 44.6], [5.77, 10.87, 44.6], [4.28, 9.42, 43.92], [4.29, 6.65, 43.92], [4.28, 1.66, 44.07], [4.28, 4.49, 44.01], [4.29, 11.58, 44.01], [4.28, 0.26, 42.24], [4.28, 3.07, 42.24], [4.28, 8.04, 42.22], [4.28, 5.24, 42.25], [4.28, 10.83, 42.25], [2.79, 9.44, 41.4], [2.79, 6.63, 41.4], [2.79, 1.67, 41.43], [2.79, 4.46, 41.44], [2.79, 11.61, 41.44], [5.77, 0.26, 39.76], [5.77, 3.07, 39.76], [5.77, 8.04, 39.76], [5.77, 5.24, 39.75], [5.77, 10.84, 39.76], [4.28, 9.44, 38.93], [4.28, 6.63, 38.93], [4.28, 1.66, 38.93], [4.28, 4.47, 38.94], [4.28, 11.61, 38.94], [4.28, 0.26, 37.29], [4.28, 3.07, 37.28], [4.28, 8.04, 37.26], [4.29, 5.24, 37.26], [4.28, 10.83, 37.26], [2.81, 9.45, 36.44], [2.8, 6.64, 36.44], [2.8, 1.65, 36.48], [2.8, 4.47, 36.45], [2.8, 11.6, 36.44], [5.78, 0.27, 34.8], [5.79, 3.07, 34.78], [5.79, 8.04, 34.74], [5.76, 5.26, 34.71], [5.73, 10.83, 34.72], [4.31, 9.46, 33.89], [4.29, 6.65, 33.87], [4.27, 1.5, 33.93], [4.29, 4.49, 33.92], [4.25, 11.67, 33.77], [2.79, 0.23, 44.59], [2.79, 3.1, 44.59], [2.8, 8.04, 44.58], [2.79, 5.2, 44.6], [2.79, 10.87, 44.6], [1.3, 9.42, 43.92], [1.31, 6.65, 43.92], [1.3, 1.66, 44.07], [1.3, 4.49, 44.01], [1.31, 11.58, 44.01], [1.3, 0.26, 42.24], [1.3, 3.07, 42.24], [1.3, 8.04, 42.22], [1.3, 5.24, 42.25], [1.3, 10.83, 42.25], [5.77, 9.44, 41.4], [5.77, 6.63, 41.4], [5.77, 1.67, 41.43], [5.77, 4.46, 41.44], [5.77, 11.61, 41.44], [2.79, 0.26, 39.76], [2.79, 3.07, 39.76], [2.79, 8.04, 39.76], [2.79, 5.24, 39.75], [2.79, 10.84, 39.76], [1.3, 9.44, 38.93], [1.3, 6.63, 38.93], [1.3, 1.66, 38.93], [1.3, 4.47, 38.94], [1.3, 11.61, 38.94], [1.3, 0.25, 37.29], [1.31, 3.07, 37.28], [1.31, 8.04, 37.26], [1.31, 5.25, 37.25], [1.3, 10.83, 37.25], [5.76, 9.44, 36.45], [5.77, 6.64, 36.44], [5.77, 1.67, 36.48], [5.78, 4.47, 36.44], [5.76, 11.6, 36.45], [2.78, 0.26, 34.78], [2.8, 3.06, 34.78], [2.82, 8.06, 34.73], [2.83, 5.24, 34.72], [2.83, 10.84, 34.68], [1.3, 9.46, 33.98], [1.35, 6.59, 33.94], [1.31, 1.65, 34.22], [1.32, 4.48, 34.12], [1.3, 11.54, 34.11]], "relaxed_positions_A": [[2.91, 5.74, 7.08], [0.98, 7.26, 6.6], [2.51, 9.0, 7.87], [1.27, 11.3, 8.12], [4.72, 4.45, 8.28], [2.65, 0.14, 9.27], [0.04, 6.52, 8.72], [4.61, 8.47, 9.39], [1.61, 2.26, 9.09], [5.91, 10.43, 10.0], [3.03, 4.04, 10.04], [4.54, 12.38, 10.62], [1.52, 5.92, 10.59], [0.11, 1.72, 11.26], [2.96, 7.97, 11.38], [1.3, 9.92, 12.0], [4.32, 3.53, 12.04], [2.98, 11.85, 12.67], [5.96, 5.48, 12.67], [1.49, 1.13, 13.48], [4.47, 7.5, 13.48], [2.98, 2.99, 13.99], [5.96, 9.36, 13.99], [4.64, 11.3, 14.65], [1.66, 4.93, 14.65], [5.96, 0.5, 15.3], [2.98, 6.87, 15.3], [4.47, 2.36, 15.81], [1.49, 8.73, 15.81], [5.96, 4.38, 16.62], [2.98, 10.76, 16.62], [1.32, 12.7, 17.28], [4.3, 6.33, 17.28], [2.98, 1.89, 17.94], [5.96, 8.27, 17.94], [1.49, 3.92, 18.75], [4.47, 10.29, 18.75], [2.98, 5.78, 19.26], [5.96, 12.15, 19.26], [4.64, 1.35, 19.91], [1.66, 7.72, 19.91], [5.96, 3.29, 20.57], [2.98, 9.66, 20.57], [4.47, 5.15, 21.08], [1.49, 11.52, 21.08], [5.96, 7.17, 21.89], [2.98, 0.8, 21.89], [1.32, 2.74, 22.55], [4.3, 9.11, 22.55], [2.98, 4.68, 23.21], [5.96, 11.05, 23.21], [1.49, 6.7, 24.02], [4.47, 0.33, 24.02], [2.98, 8.56, 24.52], [5.96, 2.19, 24.52], [4.64, 4.13, 25.18], [1.66, 10.51, 25.18], [5.96, 6.07, 25.84], [2.98, 12.45, 25.84], [4.47, 7.94, 26.35], [1.49, 1.56, 26.35], [5.96, 9.96, 27.16], [2.98, 3.59, 27.16], [1.19, 5.53, 27.87], [4.29, 11.88, 27.87], [3.08, 7.33, 28.53], [5.74, 1.22, 28.35], [1.62, 9.44, 29.41], [4.43, 3.35, 29.24], [2.96, 11.41, 29.91], [5.22, 5.66, 29.41], [4.83, 8.04, 31.91], [1.72, 0.81, 30.11], [1.4, 8.61, 31.75], [2.47, 3.1, 30.66], [4.6, 11.03, 31.82], [2.8, 6.54, 31.74], [0.47, 0.29, 32.2], [4.17, 2.95, 32.52], [0.44, 4.95, 31.68], [5.79, 0.21, 44.6], [5.79, 3.07, 44.6], [5.79, 8.01, 44.58], [5.79, 5.18, 44.61], [5.79, 10.84, 44.61], [4.3, 9.4, 43.92], [4.3, 6.62, 43.92], [4.3, 1.64, 44.07], [4.3, 4.47, 44.01], [4.3, 11.55, 44.02], [4.3, 0.24, 42.25], [4.3, 3.04, 42.24], [4.3, 8.01, 42.23], [4.3, 5.22, 42.25], [4.3, 10.81, 42.26], [2.81, 9.41, 41.41], [2.81, 6.61, 41.41], [2.81, 1.64, 41.43], [2.81, 4.44, 41.44], [2.81, 11.59, 41.45], [5.79, 0.23, 39.77], [5.79, 3.05, 39.77], [5.79, 8.01, 39.77], [5.79, 5.21, 39.76], [5.79, 10.81, 39.76], [4.3, 9.42, 38.94], [4.3, 6.61, 38.94], [4.3, 1.64, 38.94], [4.3, 4.44, 38.94], [4.3, 11.58, 38.95], [4.3, 0.23, 37.3], [4.3, 3.04, 37.29], [4.29, 8.0, 37.26], [4.3, 5.22, 37.26], [4.3, 10.8, 37.27], [2.83, 9.42, 36.44], [2.82, 6.61, 36.44], [2.81, 1.64, 36.51], [2.82, 4.44, 36.44], [2.82, 11.58, 36.45], [5.8, 0.25, 34.82], [5.82, 3.03, 34.81], [5.81, 8.02, 34.74], [5.77, 5.21, 34.72], [5.74, 10.83, 34.72], [4.33, 9.45, 33.89], [4.31, 6.62, 33.93], [4.31, 1.5, 33.95], [4.31, 4.45, 33.94], [4.26, 11.69, 33.78], [2.81, 0.21, 44.6], [2.81, 3.07, 44.6], [2.81, 8.01, 44.58], [2.81, 5.18, 44.61], [2.81, 10.84, 44.61], [1.32, 9.4, 43.92], [1.32, 6.62, 43.92], [1.32, 1.64, 44.07], [1.32, 4.47, 44.01], [1.32, 11.55, 44.02], [1.32, 0.24, 42.25], [1.32, 3.04, 42.24], [1.32, 8.01, 42.23], [1.32, 5.22, 42.25], [1.32, 10.81, 42.26], [5.79, 9.41, 41.41], [5.79, 6.61, 41.41], [5.79, 1.64, 41.43], [5.79, 4.44, 41.44], [5.79, 11.59, 41.45], [2.81, 0.23, 39.77], [2.81, 3.05, 39.77], [2.81, 8.01, 39.77], [2.81, 5.21, 39.76], [2.81, 10.81, 39.76], [1.32, 9.42, 38.94], [1.32, 6.61, 38.94], [1.32, 1.64, 38.94], [1.32, 4.44, 38.94], [1.32, 11.58, 38.95], [1.32, 0.23, 37.29], [1.33, 3.05, 37.28], [1.32, 8.02, 37.24], [1.32, 5.23, 37.26], [1.32, 10.8, 37.25], [5.77, 9.41, 36.45], [5.78, 6.61, 36.44], [5.79, 1.65, 36.51], [5.79, 4.44, 36.45], [5.78, 11.57, 36.46], [2.81, 0.25, 34.82], [2.85, 3.03, 34.78], [2.83, 8.04, 34.73], [2.84, 5.21, 34.72], [2.85, 10.83, 34.69], [1.32, 9.44, 34.03], [1.33, 6.55, 33.99], [1.34, 1.63, 34.21], [1.33, 4.43, 34.12], [1.33, 11.54, 34.14]], "largest_force_eV_per_A": 0.071}, "notes_on_the_results": {"warnings": ["CdGeAs₂'s bare levels, and so the dipole, are those of its partly filled plane, and may be far from a real surface's. So may the line-up, where the crystals hardly bond.", "The joined cell has rearranged, moving an atom of As in CdGeAs₂ by 2.5 Å, and another search could end elsewhere.", "The crystals have begun to react or mix, and the values include that. These atoms have lost at least half of their shortest bonds to their own crystal, and are bonded to the other: 1 As of CdGeAs₂ (from Ge to Ru)."]}, "run_times": ["structure search with the learned potential PET-MAD and D3 (180 atoms): 411 s on 16 vCPUs (AMD EPYC).", "r²SCAN+rVV10 potentials and edges of a bulk crystal in our DFT code (8 atoms): 8 s on 16 vCPUs (AMD EPYC).", "HSE06 band edges of a bulk crystal in our DFT code (8 atoms): 21 s on 16 vCPUs (AMD EPYC).", "r²SCAN+rVV10 relaxation of a slab in our DFT code, 3 runs (80 to 180 atoms): 151 to 1,208 s each on 16 vCPUs (Intel Xeon).", "r²SCAN+rVV10 single point of a slab in our DFT code (180 atoms): 442 s on 60 vCPUs (Intel Xeon).", "r²SCAN+rVV10 single point of a slab in our DFT code, 2 runs (80 to 100 atoms): 218 to 289 s each on 16 vCPUs (Intel Xeon)."]}